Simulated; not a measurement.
{"property": "migration barrier, by several methods", "host": "ThO2", "host_structure": "fluorite-type", "defect": "vacancy of O", "charge": 2, "unpaired_electrons": 0, "definition": "One hop of an atom of O into the fully charged vacancy, over the shortest distance between two sites of that element (in r²SCAN's perfect crystal, 2.80 Å), counted from the lower of its two ends. It had one elastic band, and no other path or form was sought, so it needn't be the barrier to long-range diffusion. That charge needn't be the stable one.", "in_every_method": "The structures are r²SCAN's, in fixed supercells on the host's r²SCAN lattice, and the other methods' values are at those. A method shares the doubts of those that it builds on. There is no zero-point, thermal or spin–orbit term, and the two functionals have no added dispersion term. The supercells have no spin polarisation. A charged cell has a uniform background, and no correction, which would nearly cancel in a barrier.", "check_against_measurements": "The measured barriers were in cubic halides, LiH, MgO and SrTiO₃, and all but one were under 1 eV, so they say little of other oxides, nitrides or higher charges, whose errors may be several times as large.", "methods": [{"method": "r²SCAN", "program": "dft", "how": "Plane-wave PAW DFT at 520 eV, in 324 sites. The structures were relaxed with Γ alone, and the value is from single points with one mean-value k-point.", "known_error": "It missed 18 measured barriers of vacancies in simple salts and oxides by 0.10 eV on average (at worst 0.34 too low).", "barrier_eV": 0.66, "energies_of_the_band's_images_as_relaxed_eV": [0.0, 0.15, 0.52, 0.66, 0.52, 0.15, 0.0]}, {"method": "HSE06", "program": "dft", "how": "r²SCAN's value, plus the change from r²SCAN to HSE06 in self-consistent single points, in 96 sites at 520 eV with one mean-value k-point.", "known_error": "It missed 18 measured barriers of vacancies in simple salts and oxides by 0.12 eV on average (at worst 0.38 too low).", "barrier_eV": 0.61}, {"method": "RPA+ on r²SCAN's orbitals", "program": "dft", "how": "r²SCAN's value, plus the change from r²SCAN to exact exchange with random-phase correlation and a local short-range correction, evaluated once on r²SCAN's orbitals. That is for the whole cell of 96 sites at 500 eV, without the cores' correlation, at the one k-point (½, ½, 0).", "known_error": "It missed 18 measured barriers of vacancies in simple salts and oxides by 0.09 eV on average (at worst 0.33 too low). Another k-point moved its change by up to 0.24 eV in a test with a small gap, and by 0.03 or less in four others.", "barrier_eV": 0.75, "each_run_with_its_scf": ["34.3 minutes on 32 vCPUs, with 28 GiB", "42.5 minutes on 32 vCPUs, with 29 GiB"]}, {"method": "RPA+ on HSE06's orbitals", "program": "dft", "how": "HSE06's value, plus the change from HSE06 to exact exchange with random-phase correlation and a local short-range correction, evaluated once on HSE06's orbitals. That is for the whole cell of 96 sites at 500 eV, without the cores' correlation, at the one k-point (½, ½, 0).", "known_error": "It missed 18 measured barriers of vacancies in simple salts and oxides by 0.09 eV on average (at worst 0.34 too low). Other k-points moved its change by up to 0.05 eV in five hops in Si and Ge.", "barrier_eV": 0.75, "each_run_with_its_scf": ["41.7 minutes on 32 vCPUs, with 34 GiB", "52.2 minutes on 32 vCPUs, with 34 GiB"]}, {"method": "CCSD(T) embedded in RPA+", "program": "dft", "how": "The value in RPA+ on HSE06's orbitals, plus the change when coupled cluster with singles, doubles and perturbative triples replaces it for 40 electrons on and around 1 O and 4 Th, in the same cell and at the same k-point. It keeps about 8 to 11 virtual natural orbitals for each occupied one, with an MP2 correction for more. The rest of the crystal stays in RPA+.", "known_error": "It missed 18 measured barriers of vacancies in simple salts and oxides by 0.09 eV on average (at worst 0.34 too low). A larger region or more virtual orbitals moved it by up to 0.03 eV in five simple closed-shell hops.", "barrier_eV": 0.77, "each_run_with_its_scf_and_rpa": ["92.1 minutes on 32 vCPUs, with 36 GiB", "74.6 minutes on 32 vCPUs, with 34 GiB"]}], "warnings_in_those_runs": {"correlation_precision": "With these settings, the correlated method runs partly below double precision."}, "structures": {"about": "r²SCAN's places in the smaller cell, in Å, of the atoms near the change, at the minimum and then at the saddle, where like atoms are paired by nearness. A star marks CCSD(T)'s region.", "unit_cell_ang": [[5.602, 0.0, 0.0], [0.0, 5.602, 0.0], [0.0, 0.0, 5.602]], "supercell_ang": [[11.203, 0.0, 0.0], [0.0, 11.203, 0.0], [0.0, 0.0, 11.203]], "atoms": ["O* 0.00 0.00 0.00 → -0.02 -1.21 0.02", "Th* 1.50 -1.11 1.50 → 1.54 -1.21 1.54", "Th* -1.50 -1.11 -1.50 → -1.54 -1.21 -1.54", "Th* -1.41 1.59 1.41 → -1.47 1.63 1.47", "Th* 1.41 1.59 -1.41 → 1.47 1.64 -1.47", "O 2.82 0.21 0.02 → 2.74 0.23 0.02", "O 0.02 0.21 2.82 → 0.02 0.23 2.75", "O -0.02 0.21 -2.82 → -0.02 0.23 -2.74", "O -2.82 0.21 -0.02 → -2.75 0.23 -0.02", "O 0.00 2.99 0.00 → 0.00 2.84 0.00", "O 0.00 -2.61 2.61 → 0.02 -2.65 2.75", "O -2.61 -2.61 0.00 → -2.75 -2.65 -0.02", "O 2.61 -2.61 0.00 → 2.74 -2.65 0.02", "O 0.00 -2.61 -2.61 → -0.02 -2.65 -2.74"]}, "run_times": ["r²SCAN relaxation of the crystal, in the DFT code (12 atoms): 22 s on 16 vCPUs (AMD EPYC).", "r²SCAN relaxation, in the DFT code, 4 runs (95 to 323 atoms): 28 to 135 s each on 16 vCPUs (AMD EPYC).", "r²SCAN elastic band, in the DFT code, 2 runs (95 to 323 atoms): 69 to 373 s each on 32 vCPUs (AMD EPYC).", "r²SCAN single point, in the DFT code, 4 runs (95 to 323 atoms): 15 to 207 s each on 16 vCPUs (AMD EPYC).", "HSE06 single point, in the DFT code, 2 runs (95 atoms): 70 to 85 s each on 16 vCPUs (AMD EPYC).", "RPA+ single point on r²SCAN's orbitals, in the DFT code, 2 runs (95 atoms): 2,059 to 2,554 s each on 32 vCPUs (AMD EPYC).", "RPA+ single point on HSE06's orbitals, in the DFT code, 2 runs (95 atoms): 2,505 to 3,133 s each on 32 vCPUs (AMD EPYC).", "CCSD(T) within RPA+ single point on HSE06's orbitals, in the DFT code, 2 runs (95 atoms): 4,476 to 5,528 s each on 32 vCPUs (AMD EPYC)."]}